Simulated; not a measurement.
{"series": "Pairs of Mn on a site of Ga with a defect on a site of N in wurtzite GaN, at the charge +2", "what_changes": "the partner", "about": "These values are gathered from the members' own records, and the series may have further members that aren't given here. A pair of members is compared in the methods that have both. The methods disagree on it if two put it in opposite orders, each by more than any stated margin, and it's otherwise too close to tell if one is within that margin. Signs are counted likewise. A percentage is null where the mean size is within the margin. Agreement between methods doesn't show that they're right.", "quantities": [{"quantity": "the relaxation volume with the Fermi level tied to the conduction band's edge, in Å³", "methods_and_checks": ["Plane-wave PAW DFT, from supercells' stresses, with each method on its own lattice. Against measurements, and as a share of their mean size, HSE06 missed the volumes of 12 dopants in Si, Ge, GaAs and diamond by 20% on average, the pressure shifts of 16 levels in Si, Ge, GaAs and InP by 19%, and the traceless dipoles of 6 defects in Si and diamond by 26%, with every clear sign right. Most of those levels' shifts are largely the band's own. No other host was checked, and so no oxide or nitride."], "members": [{"member": "F on a site of N", "HSE06": 19.8, "DD-r²SCAN": 19.2, "r²SCAN": 19.0}, {"member": "O on a site of N", "note": "In the search this pair lay above its separated parts at every Fermi level, so it isn't bound, and would last only while they can't move.", "HSE06": 13.9, "DD-r²SCAN": 13.7, "r²SCAN": 13.3}, {"member": "P on a site of N", "HSE06": 24.9, "DD-r²SCAN": 24.7, "r²SCAN": 24.3}, {"member": "S on a site of N", "note": "In the search this pair lay above its separated parts at every Fermi level, so it isn't bound, and would last only while they can't move.", "HSE06": 24.5, "DD-r²SCAN": 24.0, "r²SCAN": 23.9}], "agreement": {"margin": 0.7, "all methods": {"on_each_member's_sign": {"agree": 4, "disagree": 0}, "on_each_pair's_order": {"agree": 5, "disagree": 0, "too_close_to_tell": 1}}, "DD-r²SCAN against HSE06": {"on_each_member's_sign": {"agree": 4, "disagree": 0}, "on_each_pair's_order": {"agree": 5, "disagree": 0, "too_close_to_tell": 1}, "mean_difference": -0.375, "mean_absolute_difference_as_percent_of_the_mean_size": 1.8, "mean_absolute_difference_in_changes_between_members_as_percent_of_their_mean_size": 4.0}, "r²SCAN against HSE06": {"on_each_member's_sign": {"agree": 4, "disagree": 0}, "on_each_pair's_order": {"agree": 5, "disagree": 0, "too_close_to_tell": 1}, "mean_difference": -0.65, "mean_absolute_difference_as_percent_of_the_mean_size": 3.1, "mean_absolute_difference_in_changes_between_members_as_percent_of_their_mean_size": 1.6}}}]}